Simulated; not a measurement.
{"formula": "Rb3CeP2S8", "space_group": "P2_1", "property": "magnetic ground state among collinear orders", "method": {"name": "r²SCAN+rVV10", "program": "dft", "known_error": "On compounds of Ce, Yb and the actinides in our tests, it told rightly whether a magnet has a net moment or is an antiferromagnet in 29 of 41, and gave moments to 30 of 43 that have no magnetic order. Its competing phases and elements may have used any of our builds. Put on one zero, their energies agreed within 0.13 meV per atom in nine of ten, but about one magnetic run in fifty ended in another state."}, "notes": ["The moments are spins alone, and a site's is that within a sphere whose radius is about 0.4 of its atom's shortest bond.", "r²SCAN leaves the 4f electron of trivalent Ce at the Fermi level, which can make an insulator a metal. A partly filled 4f shell has several states in r²SCAN, and a calculation can end in one that is up to 0.1 eV per atom above the lowest.", "The moment on Ce is the spin alone, without the orbital moment, which opposes the spin and is usually larger."], "caution": "Some of these results are doubtful; see the notes after them.", "structure": {"cell": {"a": 9.765, "b": 6.755, "c": 11.383, "beta": 89.4}, "sites": [["Rb", "2a", 0.0997, 0.0023, 0.3479], ["Rb", "2a", 0.1402, 0.5037, 0.0903], ["Rb", "2a", 0.3387, 0.5, 0.5697], ["Ce", "2a", 0.3869, 0.9838, 0.848], ["P", "2a", 0.1248, 0.0048, 0.6869], ["P", "2a", 0.4054, 0.0199, 0.1654], ["S", "2a", 0.058, 0.509, 0.3922], ["S", "2a", 0.1429, 0.7567, 0.7916], ["S", "2a", 0.1517, 0.2469, 0.7937], ["S", "2a", 0.2319, 0.0059, 0.0671], ["S", "2a", 0.2968, 0.9986, 0.5823], ["S", "2a", 0.3985, 0.2598, 0.274], ["S", "2a", 0.4319, 0.563, 0.948], ["S", "2a", 0.4221, 0.7685, 0.2627]], "relaxed_in": "r²SCAN+rVV10", "starting_structure": "a guess, made by putting other elements into another crystal's structure, and relaxing or resizing it with learned potentials"}, "values": {"magnetic_order": "ferromagnetic", "kind_of_order_is_decided_in_this_method": false, "net_moment_μB_per_formula_unit": 1.0, "magnetisation_T": 0.031, "site_moments_μB": {"Ce": 0.99}, "list_of_orders": [{"order": "spins opposed in all of the Ce–Ce pairs at 5.33 Å, none at 8.87 Å and all at 8.94 Å", "energy_meV_per_magnetic_atom": -17.4}, {"order": "spins opposed in none of the Ce–Ce pairs at 5.33 Å, all at 8.87 Å and none at 8.94 Å", "energy_meV_per_magnetic_atom": -14.5}, {"order": "spins opposed in all of the Ce–Ce pairs at 5.33 Å, all at 8.87 Å and all at 8.94 Å", "energy_meV_per_magnetic_atom": -7.4}, {"order": "spins opposed in all of the Ce–Ce pairs at 5.33 Å, none at 8.87 Å and none at 8.94 Å", "energy_meV_per_magnetic_atom": -7.2}, {"order": "parallel spins", "energy_meV_per_magnetic_atom": 0}]}, "ground_state": {"method": "r²SCAN+rVV10", "program": "dft", "energy_above_hull_meV_per_atom": 0}, "notes_on_the_results": {"notes": ["By their coarse meshes of k-points, the list's energies can be several meV off.", "The magnetic order is undecided, since the lowest states are too close to rank with confidence. One of them has opposed spins and no net moment, and the values are for another.", "This is the lowest state found from ten collinear starts. The list's distances and energies, per Ce, are from rougher runs with fewer k-points, on the structure relaxed from parallel spins. With the full k-points, and relaxed only where that promised a gain, the best other state (spins opposed in none of the pairs at 5.33 Å, all at 8.87 Å and none at 8.94 Å) lies within 0.1 meV per Ce of it. The list leaves out further states, from −6.4 up.", "The rougher runs and the final ones disagree by far more than their k-points explain, so they probably reached different fillings of the orbitals. So the differences from parallel spins in the list aren't couplings of the spins, and the order is in doubt.", "Beside the open 4f shell of trivalent Ce, the gap in r²SCAN+rVV10 usually opens at the 4f levels, and one of this size was typically a third of HSE06's in our tests."]}}